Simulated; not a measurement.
{"title": "Ordered monolayers of R–SH (R = benzyl) on bare GaN(10-10)", "method": "Plane-wave PAW DFT in VASP 6.6.1, at 0 K with no vibrations. rev-vdW-DF2 relaxed the structures, and r²SCAN+rVV10, optB88-vdW and BEEF-vdW are single points on those. The three vdW-DFs use VASP's recommended PAW datasets at 500 eV, and r²SCAN+rVV10 harder ones at 600 eV. The single points have real-space projectors, a dipole correction and on a metal a finer mesh of k-points than the relaxations. Smearing is Gaussian, of 0.15 eV on a metal and otherwise 0.03, and energies are extrapolated to none. At each density, rigid molecules with extended chains were packed from random starts, the learned potential PET-MAD-S with D3 relaxed and varied the best of those, and DFT relaxed the lowest few. The free molecule is the lowest of up to four conformers, with its chain extended. A second search on the potential began from the lowest arrangements of the heads and their protons that it had found with ethyl tails.", "known_errors": "This kind of calculation missed our marks against measured monolayers, each of which was compared at its measured density, or else at the one with the lowest energy per molecule. For 33 layers the change of work function was off by 0.5 to 0.6 eV (69 to 87%, by the functional), mostly too negative, which is about as poor as guessing one value. Only 8 of those were measured from a clean face, and there rev-vdW-DF2 was off by 0.4 eV (56%). The tilts of 22 were off by 23° (109%), mostly too large. The thicknesses of 13 were off by 18%, and the densities of 18 by 19%, both mostly too small. The energies are unchecked. A second, harder search of 55 random layers found a packing over 0.1 eV lower for 3 of them, by up to 0.3 eV (16%). It moved their changes of work function, which depend strongly on the packing, by about 0.14 eV (12%) on average, and by up to 1.6 eV. Finer k-points moved 16 layers' energies by at most 0.02 eV (0.3% on average). The layer is a perfect crystal with at most three molecules in its cell, on a flat face. So small a cell can space the heads unevenly, which overstates a layer's crowding. A real layer has disordered chains, domains and pinholes, and may rebuild the face, as thiolates do on Cu, Ag and Au by binding adatoms. The search started from the stated form of the head, with acidic protons free to move, so another form may be lower. No barrier to forming the layer, or to its falling apart, was calculated. The energies leave out the entropy that a gas loses on binding, and any solvent, so they don't by themselves say which density forms. ", "face": {"name": "bare GaN(10-10)", "made": "The slab was cut from the bulk crystal, with 4 bilayers and a bare, relaxed back. The lowest 2 are held. It keeps the lattice constants of r²SCAN+rVV10, and was relaxed again in each layer's own cell."}, "molecule": {"formula": "C₇H₈S", "smiles": "SCc1ccccc1", "R": "benzyl"}, "equation": "R–SH → RS* + H*", "notation": "* marks what is on the face, and a negative energy is downhill from the clean face and the gas. The H* is on one of the face's anions. A tilt is from the face's normal, and the thickness runs from the clean face's highest atom to each molecule's highest, both other than H, and is averaged over the cell's molecules. The change of work function is that of the vacuum level over the face, against that under the slab. It leaves out band bending.", "layers": [{"molecules_per_nm²": 4.06, "area_per_molecule_Å²": 24.7, "molecules_in_the_cell": 2, "k_points": "2×3", "energy_of_the_equation_per_molecule_eV": {"rev-vdW-DF2": -3.07, "r²SCAN+rVV10": -3.3, "optB88-vdW": -3.3, "BEEF-vdW": -2.73}, "energy_per_area_in_rev-vdW-DF2_eV_per_nm²": -12.4, "change_of_work_function_eV": {"rev-vdW-DF2": -0.91, "r²SCAN+rVV10": -0.85, "optB88-vdW": -0.89, "BEEF-vdW": -0.77}, "tilt_of_each_tail_degrees": [37, 42], "thickness_Å": 6.5, "each_molecule's_bonds_to_the_face_Å": ["S–Ga 2.27", "S–Ga 2.40, S–Ga 2.58"], "packings_relaxed_with_the_potential": 400, "DFT's_other_packings_above_it_eV_per_molecule": [0.0, 0.03]}, {"molecules_per_nm²": 3.04, "area_per_molecule_Å²": 32.9, "molecules_in_the_cell": 1, "k_points": "3×3", "energy_of_the_equation_per_molecule_eV": {"rev-vdW-DF2": -3.05, "r²SCAN+rVV10": -3.28, "optB88-vdW": -3.27, "BEEF-vdW": -2.74}, "energy_per_area_in_rev-vdW-DF2_eV_per_nm²": -9.3, "change_of_work_function_eV": {"rev-vdW-DF2": -1.13, "r²SCAN+rVV10": -1.09, "optB88-vdW": -1.12, "BEEF-vdW": -1.03}, "tilt_of_each_tail_degrees": [54], "thickness_Å": 5.7, "each_molecule's_bonds_to_the_face_Å": ["S–Ga 2.45, S–Ga 2.54"], "packings_relaxed_with_the_potential": 203, "DFT's_other_packings_above_it_eV_per_molecule": [0.01, 0.04]}, {"molecules_per_nm²": 2.43, "area_per_molecule_Å²": 41.1, "molecules_in_the_cell": 2, "k_points": "2×2", "energy_of_the_equation_per_molecule_eV": {"rev-vdW-DF2": -3.16, "r²SCAN+rVV10": -3.44, "optB88-vdW": -3.36, "BEEF-vdW": -2.77}, "energy_per_area_in_rev-vdW-DF2_eV_per_nm²": -7.7, "change_of_work_function_eV": {"rev-vdW-DF2": -0.36, "r²SCAN+rVV10": -0.29, "optB88-vdW": -0.35, "BEEF-vdW": -0.26}, "tilt_of_each_tail_degrees": [32, 88], "thickness_Å": 4.7, "each_molecule's_bonds_to_the_face_Å": ["S–Ga 2.28", "S–Ga 2.27"], "packings_relaxed_with_the_potential": 398, "DFT's_other_packings_above_it_eV_per_molecule": [0.06, 0.09]}], "between_the_densities": {"molecules_per_nm²_with_the_lowest_energy_per_molecule": {"rev-vdW-DF2": 2.43, "r²SCAN+rVV10": 2.43, "optB88-vdW": 2.43, "BEEF-vdW": 2.43}, "one_density_is_within_0.05_eV_of_the_lowest_in_every_method": true, "energy_of_each_added_molecule_eV": {"from 2.43 to 3.04 per nm²": {"rev-vdW-DF2": -2.6, "r²SCAN+rVV10": -2.6, "optB88-vdW": -2.9, "BEEF-vdW": -2.6}, "from 3.04 to 4.06 per nm²": {"rev-vdW-DF2": -3.1, "r²SCAN+rVV10": -3.4, "optB88-vdW": -3.4, "BEEF-vdW": -2.7}}, "note": "An added molecule's energy is a small difference between two layers, which magnifies their errors several times."}, "structure_of_one_layer": {"molecules_per_nm²": 4.06, "cell_Å": [[8.376, 4.547, 0.0], [-2.469, 4.547, 0.0], [0.0, 0.0, 36.0]], "atoms_Å": ["Ga 4.11 2.42 1.25 held", "N 3.26 3.99 1.00 held", "Ga 4.36 5.29 1.80 held", "N 3.43 7.00 1.88 held", "Ga 5.57 3.05 3.78 held", "N 4.65 4.75 3.73 held", "Ga 5.75 6.06 4.62 held", "N 4.81 7.78 4.65 held", "Ga 4.51 8.35 6.50", "N 6.07 5.52 6.47", "Ga -1.24 2.27 7.45", "N -2.17 3.99 7.45", "Ga -2.47 4.57 9.28", "N -0.97 1.71 9.34", "Ga 0.16 3.01 10.29", "N -0.76 4.73 10.18", "Ga 6.90 3.93 1.25 held", "N 6.05 5.51 1.00 held", "Ga -1.23 2.26 1.80 held", "N -2.16 3.97 1.88 held", "Ga -0.01 0.02 3.78 held", "N -0.94 1.72 3.73 held", "Ga 0.16 3.03 4.62 held", "N -0.77 4.75 4.65 held", "Ga -1.07 5.32 6.52", "N 0.46 2.48 6.53", "Ga 1.56 3.80 7.47", "N 0.62 5.51 7.46", "Ga 0.39 6.10 9.35", "N 1.88 3.24 9.37", "Ga 3.00 4.66 10.15", "N 2.05 6.27 10.22", "Ga 1.32 0.90 1.25 held", "N 0.46 2.48 1.00 held", "Ga 1.56 3.78 1.80 held", "N 0.64 5.49 1.88 held", "Ga 2.78 1.54 3.78 held", "N 1.86 3.24 3.73 held", "Ga 2.95 4.55 4.62 held", "N 2.02 6.26 4.65 held", "Ga 1.71 6.82 6.51", "N 3.23 3.98 6.48", "Ga 4.35 5.31 7.35", "N 3.43 7.02 7.40", "Ga 3.06 7.54 9.26", "N 4.67 4.73 9.14", "Ga 5.67 6.02 10.19", "N 4.82 7.77 10.16", "S 0.21 2.25 12.43", "C 0.87 3.73 13.32", "C 1.69 3.33 14.51", "C 1.21 3.57 15.80", "C 1.95 3.22 16.93", "C 3.20 2.61 16.78", "C 3.70 2.37 15.49", "C 2.94 2.71 14.37", "H 0.02 4.35 13.63", "H 1.48 4.33 12.61", "H 0.24 4.06 15.92", "H 1.56 3.42 17.93", "H 3.79 2.33 17.65", "H 4.68 1.90 15.38", "H 3.33 2.50 13.36", "S -3.69 0.36 12.09", "C -4.51 1.60 13.18", "C -3.64 2.21 14.24", "C -3.26 3.56 14.17", "C -2.58 4.16 15.23", "C -2.25 3.41 16.37", "C -2.59 2.06 16.43", "C -3.28 1.46 15.38", "H -5.31 1.00 13.65", "H -4.99 2.35 12.55", "H -3.55 4.17 13.31", "H -2.32 5.22 15.17", "H -1.74 3.89 17.21", "H -2.33 1.47 17.31", "H -3.57 0.40 15.44", "H -0.94 5.07 11.14", "H 4.64 8.06 11.13"]}, "run_times": ["rev-vdW-DF2 relaxation of a molecule in VASP, with the learned potential PET-MAD-S choosing the steps, 2 runs (16 atoms): 227 to 473 s each on 32 vCPUs (AMD EPYC).", "single points of a molecule in VASP, in rev-vdW-DF2, optB88-vdW, BEEF-vdW (16 atoms): 255 s on 32 vCPUs (AMD EPYC).", "single points of a molecule in VASP, in r²SCAN+rVV10 (16 atoms): 181 s on 32 vCPUs (AMD EPYC).", "search over packings with the learned potential PET-MAD-S and D3, 12 runs (66 to 112 atoms): 314 to 1,157 s each on 32 vCPUs (AMD EPYC, Intel Xeon).", "rev-vdW-DF2 relaxation in VASP, with the learned potential PET-MAD-S choosing the steps, 8 runs (80 to 112 atoms): 308 to 1,164 s each on 32 vCPUs (AMD EPYC, Intel Xeon).", "rev-vdW-DF2 relaxation in VASP, with the learned potential PET-MAD-S choosing the steps, 9 runs (32 to 48 atoms): 354 to 684 s each on 16 vCPUs (AMD EPYC, Intel Xeon).", "single points in VASP, in rev-vdW-DF2, optB88-vdW, BEEF-vdW, 3 runs (80 to 112 atoms): 632 to 2,157 s each on 32 vCPUs (AMD EPYC, Intel Xeon).", "single points in VASP, in r²SCAN+rVV10, 6 runs (32 to 112 atoms): 1,072 to 4,960 s each on 32 vCPUs (AMD EPYC, Intel Xeon).", "single points in VASP, in rev-vdW-DF2, with spin, 2 runs (80 to 112 atoms): 296 to 1,075 s each on 32 vCPUs (AMD EPYC, Intel Xeon).", "single points in VASP, in rev-vdW-DF2, optB88-vdW, BEEF-vdW, 3 runs (32 to 48 atoms): 580 to 935 s each on 16 vCPUs (AMD EPYC, Intel Xeon).", "search over packings with the learned potential PET-MAD-S and D3, 6 runs (41 to 48 atoms): 191 to 379 s each on 16 vCPUs (AMD EPYC, Intel Xeon).", "single points in VASP, in rev-vdW-DF2, with spin (48 atoms): 422 s on 16 vCPUs (AMD EPYC)."]}